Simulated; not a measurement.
{"formula": "Nb2CoSi2", "space_group": "Immm", "property": "magnetic ground state among collinear orders", "method": {"name": "r²SCAN", "program": "dft", "known_error": "On metals of V to Ni other than oxides and halides in our tests, it told rightly whether a magnet has a net moment or is an antiferromagnet in 82 of 96, made strong magnets' net moments 14% too large on average, and gave moments to 13 of 22 that have no magnetic order. Its competing phases and elements may have used one too. Put on one zero, their energies agreed within 0.13 meV per atom in nine of ten, but about one magnetic run in fifty ended in another state."}, "notes": ["The moments are spins alone, and a site's is that within a sphere whose radius is about 0.4 of its atom's shortest bond.", "Moments that are too large can reverse the polarisation's sign, as they do in iron.", "In our tests r²SCAN made most magnetic metals' net moments too large, a few by over half. A weak moment can be several times too large, and even a large one may not be real."], "caution": "Some of these results are doubtful; see the notes after them.", "structure": {"cell": {"a": 3.596, "b": 5.021, "c": 7.777}, "sites": [["Nb", "4i", 0, 0, 0.2983], ["Co", "2b", 0, 0.5, 0.5], ["Si", "4g", 0, 0.2631, 0]], "relaxed_in": "r²SCAN", "starting_structure": "a guess, made by putting other elements into another crystal's structure, and relaxing or resizing it with learned potentials"}, "values": {"magnetic_order": "ferromagnetic", "kind_of_order_is_decided_in_this_method": false, "net_moment_μB_per_formula_unit": 0.41, "magnetisation_T": 0.067, "site_moments_μB": {"Co": 0.41}, "spin_polarisation_at_fermi_level_percent": -22, "list_of_orders": [{"order": "parallel spins", "energy_meV_per_magnetic_atom": 0}, {"order": "spins opposed in half of the Co–Co pairs at 4.96 Å (0.2 μB on Co)", "energy_meV_per_magnetic_atom": 0.2}, {"order": "no moments", "energy_meV_per_magnetic_atom": 1.1}]}, "ground_state": {"method": "r²SCAN", "program": "dft", "energy_above_hull_meV_per_atom": 0}, "notes_on_the_results": {"notes": ["By their coarse meshes of k-points, the list's energies can be several meV off.", "The polarisation is averaged over about 0.1 eV, and is negative since it favours the minority spin.", "The magnetic order is undecided, since the lowest states are too close to rank with confidence. One of them has opposed spins and no net moment, and the values are for another. DFT often gives a metal weak moments that the real one lacks, so this one's may not be real.", "This is the lowest state found from eight collinear starts. The list's distances and energies, per Co, are from rougher runs with fewer k-points, on the structure relaxed from parallel spins. With the two compared states relaxed and with the full k-points, the best other state lies 0.7 meV per Co higher."]}}